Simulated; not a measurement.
{"formula": "TlLuP2S6", "space_group": "P2_1", "property": "Bader charges", "method": {"name": "r²SCAN, with Bader's analysis of the density", "program": "our DFT code", "known_error": "In our tests on over 100 crystals, our DFT code's and VASP's mean charges of an element differed by 0.01 e in the median, and by about 0.3 e at most, in perchlorates, where our DFT code's match a calculation with all the electrons."}, "notes": ["Sites are numbered by element in the order of the structure's list, and are given only where an element's atoms differ by 0.05 e or more.", "A Bader charge is not an oxidation state: in a salt it's usually smaller, and in an alloy it also counts how the atoms share the space.", "Our own script averages the atoms' charges, and gives any maximum of the density on a bond between two like atoms of a non-metal or metalloid to those atoms.", "The values leave out spin–orbit coupling.", "The remaining notes are on the crystal's structure and ground state.", "The gap in r²SCAN is typically 20 to 30% too narrow, by our tests."], "structure": {"cell": {"a": 6.433, "b": 7.2, "c": 10.248, "beta": 93.81}, "sites": [["Tl", "2a", 0.1865, 0, 0.5009], ["Lu", "2a", 0.2839, 0.7759, 0.9989], ["P", "2a", 0.1665, 0.289, 0.8333], ["P", "2a", 0.2994, 0.518, 0.7188], ["S", "2a", 0.0937, 0.7235, 0.7404], ["S", "2a", 0.1086, 0.7012, 0.2458], ["S", "2a", 0.1203, 0.4137, 0.0096], ["S", "2a", 0.3357, 0.4317, 0.5385], ["S", "2a", 0.3998, 0.0936, 0.8442], ["S", "2a", 0.4452, 0.0851, 0.1584]], "relaxed_in": "r²SCAN", "starting_structure": "a guess, made by putting other elements into another crystal's structure, and relaxing or resizing it with learned potentials"}, "values": {"mean_charges_e": {"Tl": 0.69, "Lu": 2.02, "P": 1.39, "S": -0.92}, "charges_of_unlike_sites_e": {"P1": 1.26, "P2": 1.52, "S1": -0.92, "S2": -0.89, "S3": -0.9, "S4": -0.94, "S5": -0.92, "S6": -0.91}, "mean_basin_volumes_Å3": {"Tl": 31.0, "Lu": 14.2, "P": 10.7, "S": 28.2}}, "ground_state": {"method": "r²SCAN", "program": "our DFT code", "energy_above_hull_meV_per_atom": 0, "magnetic_order": "none"}, "run_times": {"this_property": ["Our DFT code, r²SCAN single point with Bader charges (20 atoms, 90 k-points): 25 s on 16 vCPUs (Intel Xeon)."]}}